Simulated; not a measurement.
{"series": "On chlorinated monoclinic HfO₂(-111), with 9.2 Cl per nm², one Hf atom takes one PEt₃ after another", "what_changes": "their number", "about": "These values are gathered from the members' own records, and the series may have further members that aren't given here. A pair of members is compared in the methods that have both. The methods disagree on it if two put it in opposite orders, each by more than any stated margin, and it's otherwise too close to tell if one is within that margin. Signs are counted likewise. A percentage is null where the mean size is within the margin. Agreement between methods doesn't show that they're right.", "quantities": [{"quantity": "the energy to take up the last ligand, in eV", "methods_and_checks": ["A model of a step in thermal atomic layer etching. Materials and reagents are varied systematically, so this pair needn't be a known or workable etch. Each value is the energy of its equation's right side less the left, so a large positive one is a very unfavourable step. What isn't in square brackets is a gas. Each gas is the one written molecule, though some would condense or form dimers, as those of Al and Ga do strongly. Plane-wave PAW DFT, with no zero-point terms. Learned potentials proposed the structures, r²SCAN+rVV10 converged them, and any other method is a single point on those. RPBE has no dispersion term, so can put a state that dispersion binds, as it does a large adsorbed molecule, far too high. This sort of step hasn't been checked against measurements on surfaces. With two or more ligands on the atom, one search alone can miss a far lower form. "], "members": [{"member": "1", "note": "[surface] + PEt₃ → [Hf with 1 PEt₃]. It starts from a rebuilt surface, 0.76 eV below the prepared one in r²SCAN+rVV10, in which the Hf atom has already come out onto the surface, 3.2 Å from its site, and has 5 Cl and 1 O as neighbours. Some O and Cl have also changed sites. With 1 PEt₃, 1 of the surface's own O has changed site. That state's energy includes this, on which the methods can differ much. With 1 PEt₃, the Hf atom has moved 4.0 Å from its place in the rebuilt surface, and is already partly removed. PEt₃ is triethylphosphine. Its own record lists a doubt.", "r²SCAN+rVV10": -1.0, "HSE06-D3(BJ)": -1.08, "rev-vdW-DF2": -0.91, "RPBE": -0.35, "ωB97M-V": -0.91}, {"member": "2", "note": "[Hf with 1 PEt₃] + PEt₃ → [Hf with 2 PEt₃]. It starts from a rebuilt surface, 0.76 eV below the prepared one in r²SCAN+rVV10, in which the Hf atom has already come out onto the surface, 3.2 Å from its site, and has 5 Cl and 1 O as neighbours. Some O and Cl have also changed sites. With 1 PEt₃, 1 of the surface's own O has changed site. That state's energy includes this, on which the methods can differ much. With 1 PEt₃, the Hf atom has moved 4.0 Å from its place in the rebuilt surface, and is already partly removed. With 2 PEt₃, 1 of the surface's own O has changed site. That state's energy includes this, on which the methods can differ much. With 2 PEt₃, the Hf atom has moved 4.1 Å from its place in the rebuilt surface, and is already partly removed. PEt₃ is triethylphosphine. Its own record lists a doubt.", "r²SCAN+rVV10": -1.09, "HSE06-D3(BJ)": -1.3, "rev-vdW-DF2": -1.01, "ωB97M-V": -1.19}]}, {"quantity": "the energy for the atom to leave with its ligands, in eV", "methods_and_checks": ["A model of a step in thermal atomic layer etching. Materials and reagents are varied systematically, so this pair needn't be a known or workable etch. Each value is the energy of its equation's right side less the left, so a large positive one is a very unfavourable step. What isn't in square brackets is a gas. Each gas is the one written molecule, though some would condense or form dimers, as those of Al and Ga do strongly. Plane-wave PAW DFT, with no zero-point terms. Learned potentials proposed the structures, r²SCAN+rVV10 converged them, and any other method is a single point on those. RPBE has no dispersion term, so can put a state that dispersion binds, as it does a large adsorbed molecule, far too high. This sort of step hasn't been checked against measurements on surfaces. With two or more ligands on the atom, one search alone can miss a far lower form. "], "members": [{"member": "1", "note": "[Hf with 1 PEt₃] → [vacancy] + HfCl₄(PEt₃). It starts from a rebuilt surface, 0.76 eV below the prepared one in r²SCAN+rVV10, in which the Hf atom has already come out onto the surface, 3.2 Å from its site, and has 5 Cl and 1 O as neighbours. Some O and Cl have also changed sites. With 1 PEt₃, 1 of the surface's own O has changed site. That state's energy includes this, on which the methods can differ much. With 1 PEt₃, the Hf atom has moved 4.0 Å from its place in the rebuilt surface, and is already partly removed. Around the vacancy, 1 of the surface's own O has changed site. That state's energy includes this, on which the methods can differ much. Its own record lists a doubt.", "r²SCAN+rVV10": 2.13, "HSE06-D3(BJ)": 2.4, "rev-vdW-DF2": 1.76, "RPBE": -0.1, "ωB97M-V": 2.29}, {"member": "2", "note": "[Hf with 2 PEt₃] → [vacancy] + HfCl₄(PEt₃)₂. It starts from a rebuilt surface, 0.76 eV below the prepared one in r²SCAN+rVV10, in which the Hf atom has already come out onto the surface, 3.2 Å from its site, and has 5 Cl and 1 O as neighbours. Some O and Cl have also changed sites. With 2 PEt₃, 1 of the surface's own O has changed site. That state's energy includes this, on which the methods can differ much. With 2 PEt₃, the Hf atom has moved 4.1 Å from its place in the rebuilt surface, and is already partly removed. Around the vacancy, 1 of the surface's own O has changed site. That state's energy includes this, on which the methods can differ much. Its own record lists a doubt.", "r²SCAN+rVV10": 2.22, "HSE06-D3(BJ)": 2.65, "rev-vdW-DF2": 1.9, "ωB97M-V": 2.43}]}, {"quantity": "the energy of the whole removal from this site, in eV", "methods_and_checks": ["A model of a step in thermal atomic layer etching. Materials and reagents are varied systematically, so this pair needn't be a known or workable etch. Each value is the energy of its equation's right side less the left, so a large positive one is a very unfavourable step. What isn't in square brackets is a gas. Each gas is the one written molecule, though some would condense or form dimers, as those of Al and Ga do strongly. Plane-wave PAW DFT, with no zero-point terms. Learned potentials proposed the structures, r²SCAN+rVV10 converged them, and any other method is a single point on those. RPBE has no dispersion term, so can put a state that dispersion binds, as it does a large adsorbed molecule, far too high. This sort of step hasn't been checked against measurements on surfaces. With two or more ligands on the atom, one search alone can miss a far lower form. "], "members": [{"member": "1", "note": "[surface] + PEt₃ → [vacancy] + HfCl₄(PEt₃). It starts from a rebuilt surface, 0.76 eV below the prepared one in r²SCAN+rVV10, in which the Hf atom has already come out onto the surface, 3.2 Å from its site, and has 5 Cl and 1 O as neighbours. Some O and Cl have also changed sites. Around the vacancy, 1 of the surface's own O has changed site. That state's energy includes this, on which the methods can differ much. Its own record lists a doubt.", "r²SCAN+rVV10": 1.13, "HSE06-D3(BJ)": 1.33, "rev-vdW-DF2": 0.85, "ωB97M-V": 1.38}, {"member": "2", "note": "[surface] + 2 PEt₃ → [vacancy] + HfCl₄(PEt₃)₂. It starts from a rebuilt surface, 0.76 eV below the prepared one in r²SCAN+rVV10, in which the Hf atom has already come out onto the surface, 3.2 Å from its site, and has 5 Cl and 1 O as neighbours. Some O and Cl have also changed sites. Around the vacancy, 1 of the surface's own O has changed site. That state's energy includes this, on which the methods can differ much. Its own record lists a doubt.", "r²SCAN+rVV10": 0.13, "HSE06-D3(BJ)": 0.28, "rev-vdW-DF2": -0.02, "ωB97M-V": 0.33}]}]}